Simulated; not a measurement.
{"formula": "Eu2As6O11", "space_group": "P1", "property": "magnetic ground state among collinear orders", "method": {"name": "r²SCAN", "program": "dft", "known_error": "On compounds whose moments are Eu's in our tests, it told rightly whether a magnet has a net moment or is an antiferromagnet in 40 of 65, gave a net moment to 25 of the 51 antiferromagnets, and gave moments to all 6 that have no magnetic order. Its competing phases and elements may have used any of our builds. Put on one zero, their energies agreed within 0.13 meV per atom in nine of ten, but about one magnetic run in fifty ended in another state."}, "notes": ["The moments are spins alone, and a site's is that within a sphere whose radius is about 0.4 of its atom's shortest bond.", "A label such as Eu1 counts that element's sites, in the structure's order.", "r²SCAN can make the volume of a compound of divalent Eu 5% too small.", "r²SCAN puts europium's filled 4f states too high, so the real gap may be much wider than r²SCAN's."], "caution": "Some of these results are doubtful; see the notes after them.", "values": {"magnetic_order": "ferromagnetic", "kind_of_order_is_decided_in_this_method": false, "net_moment_μB_per_formula_unit": 14.0, "magnetisation_T": 0.55, "site_moments_μB": {"Eu1": 6.67, "Eu2": 6.73}, "list_of_orders": [{"order": "parallel spins", "energy_meV_per_magnetic_atom": 0}, {"order": "spins opposed in none of the Eu1–Eu2 pairs at 3.76 Å, none at 4.65 Å, none of the Eu1–Eu1 pairs at 5.20 Å and all of the Eu1–Eu2 pairs at 7.50 Å", "energy_meV_per_magnetic_atom": 0.3}, {"order": "spins opposed in none of the Eu1–Eu2 pairs at 3.76 Å, all at 4.65 Å, none of the Eu1–Eu1 pairs at 5.20 Å and none of the Eu1–Eu2 pairs at 7.50 Å", "energy_meV_per_magnetic_atom": 0.9}, {"order": "spins opposed in all of the Eu1–Eu2 pairs at 3.76 Å, none at 4.65 Å, none of the Eu1–Eu1 pairs at 5.20 Å and none of the Eu1–Eu2 pairs at 7.50 Å", "energy_meV_per_magnetic_atom": 2.0}]}, "structure": {"cell": {"a": 5.195, "b": 6.857, "c": 8.93, "alpha": 69.66, "beta": 84.55, "gamma": 82.05}, "sites": [["Eu", "1a", 0, 0, 0], ["Eu", "1a", 0.4493, 0.624, 0.8461], ["As", "1a", 0.0391, 0.9189, 0.5451], ["As", "1a", 0.4713, 0.7034, 0.344], ["As", "1a", 0.4942, 0.1886, 0.2569], ["As", "1a", 0.5049, 0.1581, 0.7157], ["As", "1a", 0.9702, 0.4444, 0.1723], ["As", "1a", 0.9771, 0.4329, 0.6241], ["O", "1a", 0.0175, 0.6402, -0.0026], ["O", "1a", 0.1166, 0.9717, 0.7078], ["O", "1a", 0.1951, 0.7577, 0.2468], ["O", "1a", 0.2285, 0.2478, 0.1268], ["O", "1a", 0.2286, 0.3341, 0.7682], ["O", "1a", 0.3553, 0.77, 0.5252], ["O", "1a", 0.5146, 0.9607, 0.8956], ["O", "1a", 0.6283, 0.9469, 0.2356], ["O", "1a", 0.7098, 0.3382, 0.0995], ["O", "1a", 0.7299, 0.3157, 0.7703], ["O", "1a", 0.8851, 0.6768, 0.6583]], "relaxed_in": "r²SCAN", "starting_structure": "a guess, made by putting other elements into another crystal's structure, and relaxing or resizing it with learned potentials"}, "ground_state": {"method": "r²SCAN", "program": "dft", "energy_above_hull_meV_per_atom": 46}, "notes_on_the_results": {"notes": ["By their coarse meshes of k-points, the list's energies can be several meV off.", "The magnetic order is undecided, since the lowest states are too close to rank with confidence. One of them has opposed spins and no net moment, and the values are for another.", "This is the lowest state found from 16 collinear starts. The list's distances and energies, per Eu, are from rougher runs with fewer k-points, on the structure relaxed from parallel spins. With the full k-points, and relaxed only where that promised a gain, the best other state lies 0.2 meV per Eu higher. The list leaves out further states, from +1.0 up."]}}